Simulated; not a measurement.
{"formula": "YAgP2Se6", "space_group": "P-31c", "property": "effective masses", "method": {"name": "r²SCAN+rVV10 without spin–orbit coupling or phonons, as the bare bands' conductivity masses, averaged over each edge's carriers at 300 K", "program": "The DFT code and BoltzTraP2 26.3.1", "known_error": "In our tests against HSE06 with spin–orbit coupling, r²SCAN's mean masses were 8% off for the electrons of 12 semiconductors and 13% off for the holes of nine, which were mostly too light."}, "notes": ["A carrier's mass is the harmonic mean over directions.", "The distance to the next band is the least at one k-point, among the states within 0.1 eV of the edge.", "Coordinates of k are in the reciprocal axes of the conventional cell.", "The remaining notes are on the crystal's structure and ground state.", "r²SCAN+rVV10 puts Cu's and Ag's filled d levels too high, so such a compound's gap is typically 0.6 to 1.1 eV too narrow, and can close."], "values": {"electron_mass_mₑ": 1.3, "electron_masses_by_direction_mₑ": {"in the ab plane": 0.93, "along c": 8.0}, "electron_density_of_states_mass_mₑ": 4.0, "effective_density_of_conduction_states_at_300_K_per_cm3": 2e+20, "conduction_bottom_at": "near k = (0.64, −0.31, 0.12)", "distance_to_the_next_conduction_band_eV": 0.0, "hole_mass_mₑ": 1.7, "hole_masses_by_direction_mₑ": {"in the ab plane": 1.8, "along c": 1.6}, "hole_density_of_states_mass_mₑ": 4.9, "effective_density_of_valence_states_at_300_K_per_cm3": 2.7e+20, "valence_top_at": "near k = (0.2, 0.2, 0.18)", "distance_to_the_next_valence_band_eV": 0.0}, "structure": {"cell": {"a": 6.601, "c": 13.504}, "sites": [["Ag", "2c", "1/3", "2/3", 0.25], ["Y", "2a", 0, 0, 0.25], ["P", "4f", "1/3", "2/3", 0.6663], ["Se", "12i", 0.0195, 0.3477, 0.6173]], "relaxed_in": "r²SCAN+rVV10", "starting_structure": "a guess, made by putting other elements into another crystal's structure, and relaxing or resizing it with learned potentials"}, "ground_state": {"method": "r²SCAN+rVV10", "program": "dft", "energy_above_hull_meV_per_atom": 0, "magnetic_order": "none"}, "run_times": {"this_property": ["r²SCAN+rVV10 single point with band energies, 6 runs (20 atoms, 32 k-points): from 9 s (bands at 11 k-points) to 71 s (bands at 320 k-points) on 16 vCPUs (AMD EPYC), summing to 3.6 min.", "r²SCAN+rVV10 single point with band energies (20 atoms, 32 k-points, bands at 2 k-points): 13 s on 4 vCPUs (AMD EPYC).", "BoltzTraP2, band interpolation and Boltzmann transport (20 atoms, 8 bands, 389 irreducible k-points): 9 s on 4 vCPUs (Intel Xeon).", "Together these used 60 vCPU-minutes."]}}